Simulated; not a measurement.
{"formula": "SnSb7", "space_group": "Pm", "property": "orbital make-up of the electronic states", "method": {"name": "r²SCAN+rVV10, with Löwdin's projections of the states", "program": "our DFT code", "known_error": "In our tests on 61 crystals, our DFT code and VASP agreed within 0.05 eV on a centre and 1 point on a share nine times in ten, but another choice of orbitals often changes a share by 10 to 60% of itself, and typically moves a centre by 0.1 eV, or by 0.3 for an early metal's d and 0.7 for a metal's p."}, "notes": ["Our DFT code projects the states on free atoms' orbitals, made orthogonal by Löwdin's method, and our own script averages over energy, so counts and shares are approximate.", "A shell's centre is the mean energy of the middle 80% of its filled states, over all its element's atoms, and its marks are the means around their 10% and 90% points. Its count includes its share of the bonds, so a formally empty shell has one too.", "Energies are from the Fermi level, and states are counted down to −17 eV. A shell may have gaps between its marks, so its centre is a mean and needn't be a level. Weight in a distant band can pull a mark far out, and the centre too.", "Densities of states are of both spins, and are converged to about 5%, except beside narrow peaks and in dips. Those at the Fermi level are averaged over about 0.1 eV, so beside a steep edge they take in its tail.", "The rest of the states lies in shells that aren't named, such as most elements' outer s, or in no orbital, as between the atoms.", "These states are calculated without spin–orbit coupling, which would split Sb 5p and Sn 5p."], "structure": {"cell": {"a": 6.232, "b": 4.284, "c": 9.166, "beta": 95.04}, "sites": [["Sn", "1a", 0, 0, 0], ["Sb", "1a", 0.0121, 0, 0.4996], ["Sb", "1a", 0.4788, 0, 0.5311], ["Sb", "1a", 0.4802, 0, 0.0343], ["Sb", "1b", 0.5153, 0.5, 0.7461], ["Sb", "1b", 0.5165, 0.5, 0.2471], ["Sb", "1b", 0.9772, 0.5, 0.7852], ["Sb", "1b", 0.984, 0.5, 0.2808]], "relaxed_in": "r²SCAN+rVV10", "starting_structure": "a guess, made by putting other elements into another crystal's structure, and relaxing or resizing it with learned potentials"}, "values": {"filled_shells": {"Sn 5s": {"electrons_per_atom": 1.6, "centre_eV": -6.8, "lower_mark_eV": -10.3, "upper_mark_eV": -2.0}, "Sn 5p": {"electrons_per_atom": 2.4, "centre_eV": -3.15, "lower_mark_eV": null, "upper_mark_eV": -0.7}, "Sb 5s": {"electrons_per_atom": 1.8, "centre_eV": -9.23, "lower_mark_eV": -11.8, "upper_mark_eV": -3.9}, "Sb 5p": {"electrons_per_atom": 3.2, "centre_eV": -3.16, "lower_mark_eV": -7.9, "upper_mark_eV": -0.9}}, "states_at_the_fermi_level_per_eV_per_atom": 0.26, "mean_states_per_eV_per_atom_in_ranges_from_the_fermi_level": {"−1.5 to 0 eV": 0.47, "−0.3 to 0 eV": 0.27, "0 to 0.3 eV": 0.27, "0 to 1.5 eV": 0.39}, "shares_at_the_fermi_level_percent": {"Sb 5p": 68, "Sn 5p": 14, "Sb 5s": 11, "Sn 5s": 5, "the rest": 3}, "states_at_the_fermi_level_per_eV_per_atom_of_its_element": {"Sn 5s": 0.11, "Sn 5p": 0.28, "Sb 5s": 0.031, "Sb 5p": 0.2}}, "ground_state": {"method": "r²SCAN+rVV10", "program": "our DFT code", "energy_above_hull_meV_per_atom": 7, "magnetic_order": "none"}, "notes_on_the_results": {"notes": ["Part of Sn 5p lies far down, among the s bands, which pull its lower mark down to −9.5 eV, so that isn't given as a value.", "Within 1.5 eV of the Fermi level the density of states, per eV and atom and averaged over about 0.1 eV, is highest (0.75) at +1.30 eV. Within 1.5 eV of the Fermi level it is lowest (0.090) at +0.55 eV."]}, "run_times": {"this_property": ["Our DFT code, r²SCAN+rVV10 single point with density of states (8 atoms, 192 k-points, 1,320-point k-mesh for the density of states): 63 s on 16 vCPUs (AMD EPYC)."]}}